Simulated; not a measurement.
{"series": "Diffusion of Se along the Σ5 (310)[001] symmetric tilt boundary of metals", "what_changes": "the host", "about": "These values are gathered from the members' own records, and the series may have further members that aren't given here. A pair of members is compared in the methods that have both. The methods disagree on it if two put it in opposite orders, each by more than any stated margin, and it's otherwise too close to tell if one is within that margin. Signs are counted likewise. A percentage is null where the mean size is within the margin. Agreement between methods doesn't show that they're right.", "quantities": [{"quantity": "activation energy in the easiest direction, in eV", "methods_and_checks": ["r²SCAN forms and saddles in the DFT code, from a learned potential's search, with the other methods as single points on those structures, scaled to their own lattices. They're at 0 K, with one defect in a small periodic cell. Each activation energy counts from the lowest state in its own cell, so a boundary that binds the mover can have a higher one than the crystal and still carry more. H, B, C, N and O were made to travel only as interstitials. This sort missed its lab check, of activation energies in metals. Differences between guests in one metal were off by 0.41 eV, or 148% of their measured size. Differences between metals' self-diffusion were off by 0.50 eV, or 54% of their measured size. Most guests' measurements are of the triple product, which includes segregation, and were compared with the route's top over the guest in the perfect crystal. The median of three of our higher-energy boundaries stood for a polycrystal. Each was taken in its easiest direction, though a real polycrystal needs the harder ones too."], "members": [{"member": "Cu (fcc)", "r²SCAN": 1.02, "PBEsol": 1.01, "RPBE": 0.87}, {"member": "Mo (bcc)", "r²SCAN": 1.66, "PBEsol": 1.46, "RPBE": 1.45}, {"member": "Rh (fcc)", "note": "For Se as an interstitial, or on a site beside an interstitial Rh atom, at the boundary: its highest hop along [001] moves 6 atoms at once, by 8.9 Å in all, in a cell only 9.7 Å wide, so its barrier may depend on that width.", "r²SCAN": 1.4, "PBEsol": 1.61, "RPBE": 1.31}, {"member": "Ag (fcc)", "note": "For Se as an interstitial, or on a site beside an interstitial Ag atom, at the boundary: its highest hop along [001] moves 5 atoms at once, by 8.5 Å in all, in a cell only 10.5 Å wide, so its barrier may depend on that width.", "r²SCAN": 0.59, "PBEsol": 0.68, "RPBE": 0.52}, {"member": "Ir (fcc)", "r²SCAN": 2.03, "PBEsol": 2.11, "RPBE": 1.9}], "agreement": {"margin": 0.05, "all methods": {"on_each_member's_sign": {"agree": 5, "disagree": 0}, "on_each_pair's_order": {"agree": 9, "disagree": 1}}, "PBEsol against r²SCAN": {"on_each_member's_sign": {"agree": 5, "disagree": 0}, "on_each_pair's_order": {"agree": 9, "disagree": 1}, "mean_difference": 0.034, "mean_absolute_difference_as_percent_of_the_mean_size": 8.8, "mean_absolute_difference_in_changes_between_members_as_percent_of_their_mean_size": 26.1}, "RPBE against r²SCAN": {"on_each_member's_sign": {"agree": 5, "disagree": 0}, "on_each_pair's_order": {"agree": 10, "disagree": 0}, "mean_difference": -0.13, "mean_absolute_difference_as_percent_of_the_mean_size": 9.7, "mean_absolute_difference_in_changes_between_members_as_percent_of_their_mean_size": 9.7}}}, {"quantity": "segregation energy of the lowest state, in eV (negative where it's bound)", "methods_and_checks": ["r²SCAN forms and saddles in the DFT code, from a learned potential's search, with the other methods as single points on those structures, scaled to their own lattices. They're at 0 K, with one defect in a small periodic cell. Each activation energy counts from the lowest state in its own cell, so a boundary that binds the mover can have a higher one than the crystal and still carry more. H, B, C, N and O were made to travel only as interstitials. This sort missed its lab check, of activation energies in metals. Differences between guests in one metal were off by 0.41 eV, or 148% of their measured size. Differences between metals' self-diffusion were off by 0.50 eV, or 54% of their measured size. Most guests' measurements are of the triple product, which includes segregation, and were compared with the route's top over the guest in the perfect crystal. The median of three of our higher-energy boundaries stood for a polycrystal. Each was taken in its easiest direction, though a real polycrystal needs the harder ones too."], "members": [{"member": "Cu (fcc)", "r²SCAN": -0.92, "PBEsol": -0.81, "RPBE": -0.73}, {"member": "Mo (bcc)", "r²SCAN": -1.29, "PBEsol": -1.07, "RPBE": -1.13}, {"member": "Rh (fcc)", "note": "For Se as an interstitial, or on a site beside an interstitial Rh atom, at the boundary: its highest hop along [001] moves 6 atoms at once, by 8.9 Å in all, in a cell only 9.7 Å wide, so its barrier may depend on that width.", "r²SCAN": -1.35, "PBEsol": -1.3, "RPBE": -1.18}, {"member": "Ag (fcc)", "note": "For Se as an interstitial, or on a site beside an interstitial Ag atom, at the boundary: its highest hop along [001] moves 5 atoms at once, by 8.5 Å in all, in a cell only 10.5 Å wide, so its barrier may depend on that width.", "r²SCAN": -0.51, "PBEsol": -0.51, "RPBE": -0.43}, {"member": "Ir (fcc)", "r²SCAN": -1.64, "PBEsol": -1.5, "RPBE": -1.46}], "agreement": {"margin": 0.05, "all methods": {"on_each_member's_sign": {"agree": 5, "disagree": 0}, "on_each_pair's_order": {"agree": 9, "disagree": 0, "too_close_to_tell": 1}}, "PBEsol against r²SCAN": {"on_each_member's_sign": {"agree": 5, "disagree": 0}, "on_each_pair's_order": {"agree": 10, "disagree": 0}, "mean_difference": 0.104, "mean_absolute_difference_as_percent_of_the_mean_size": 9.1, "mean_absolute_difference_in_changes_between_members_as_percent_of_their_mean_size": 19.7}, "RPBE against r²SCAN": {"on_each_member's_sign": {"agree": 5, "disagree": 0}, "on_each_pair's_order": {"agree": 9, "disagree": 0, "too_close_to_tell": 1}, "mean_difference": 0.156, "mean_absolute_difference_as_percent_of_the_mean_size": 13.7, "mean_absolute_difference_in_changes_between_members_as_percent_of_their_mean_size": 8.9}}}, {"quantity": "activation energy in the easiest direction less the perfect crystal's, in eV", "methods_and_checks": ["r²SCAN forms and saddles in the DFT code, from a learned potential's search, with the other methods as single points on those structures, scaled to their own lattices. They're at 0 K, with one defect in a small periodic cell. Each activation energy counts from the lowest state in its own cell, so a boundary that binds the mover can have a higher one than the crystal and still carry more. H, B, C, N and O were made to travel only as interstitials. This sort missed its lab check, of activation energies in metals. Differences between guests in one metal were off by 0.41 eV, or 148% of their measured size. Differences between metals' self-diffusion were off by 0.50 eV, or 54% of their measured size. Most guests' measurements are of the triple product, which includes segregation, and were compared with the route's top over the guest in the perfect crystal. The median of three of our higher-energy boundaries stood for a polycrystal. Each was taken in its easiest direction, though a real polycrystal needs the harder ones too."], "members": [{"member": "Cu (fcc)", "r²SCAN": -0.56, "PBEsol": -0.72, "RPBE": -0.52}, {"member": "Mo (bcc)", "r²SCAN": -2.39, "PBEsol": -2.48, "RPBE": -2.21}, {"member": "Rh (fcc)", "note": "For Se as an interstitial, or on a site beside an interstitial Rh atom, at the boundary: its highest hop along [001] moves 6 atoms at once, by 8.9 Å in all, in a cell only 9.7 Å wide, so its barrier may depend on that width.", "r²SCAN": -1.23, "PBEsol": -1.42, "RPBE": -1.18}, {"member": "Ag (fcc)", "note": "For Se as an interstitial, or on a site beside an interstitial Ag atom, at the boundary: its highest hop along [001] moves 5 atoms at once, by 8.5 Å in all, in a cell only 10.5 Å wide, so its barrier may depend on that width.", "r²SCAN": -0.62, "PBEsol": -0.8, "RPBE": -0.45}, {"member": "Ir (fcc)", "r²SCAN": -1.09, "PBEsol": -1.47, "RPBE": -1.17}], "agreement": {"margin": 0.05, "all methods": {"on_each_member's_sign": {"agree": 5, "disagree": 0}, "on_each_pair's_order": {"agree": 8, "disagree": 1, "too_close_to_tell": 1}}, "PBEsol against r²SCAN": {"on_each_member's_sign": {"agree": 5, "disagree": 0}, "on_each_pair's_order": {"agree": 9, "disagree": 0, "too_close_to_tell": 1}, "mean_difference": -0.2, "mean_absolute_difference_as_percent_of_the_mean_size": 17.0, "mean_absolute_difference_in_changes_between_members_as_percent_of_their_mean_size": 14.3}, "RPBE against r²SCAN": {"on_each_member's_sign": {"agree": 5, "disagree": 0}, "on_each_pair's_order": {"agree": 8, "disagree": 1, "too_close_to_tell": 1}, "mean_difference": 0.072, "mean_absolute_difference_as_percent_of_the_mean_size": 8.8, "mean_absolute_difference_in_changes_between_members_as_percent_of_their_mean_size": 15.2}}}, {"quantity": "activation energy of that mover's dilute flux in the easiest direction less the perfect crystal's, in eV (with the segregation energy counted)", "methods_and_checks": ["r²SCAN forms and saddles in the DFT code, from a learned potential's search, with the other methods as single points on those structures, scaled to their own lattices. They're at 0 K, with one defect in a small periodic cell. Each activation energy counts from the lowest state in its own cell, so a boundary that binds the mover can have a higher one than the crystal and still carry more. H, B, C, N and O were made to travel only as interstitials. This sort missed its lab check, of activation energies in metals. Differences between guests in one metal were off by 0.41 eV, or 148% of their measured size. Differences between metals' self-diffusion were off by 0.50 eV, or 54% of their measured size. Most guests' measurements are of the triple product, which includes segregation, and were compared with the route's top over the guest in the perfect crystal. The median of three of our higher-energy boundaries stood for a polycrystal. Each was taken in its easiest direction, though a real polycrystal needs the harder ones too."], "members": [{"member": "Cu (fcc)", "r²SCAN": -1.48, "PBEsol": -1.53, "RPBE": -1.25}, {"member": "Mo (bcc)", "r²SCAN": -3.68, "PBEsol": -3.55, "RPBE": -3.34}, {"member": "Rh (fcc)", "note": "For Se as an interstitial, or on a site beside an interstitial Rh atom, at the boundary: its highest hop along [001] moves 6 atoms at once, by 8.9 Å in all, in a cell only 9.7 Å wide, so its barrier may depend on that width.", "r²SCAN": -2.58, "PBEsol": -2.72, "RPBE": -2.36}, {"member": "Ag (fcc)", "note": "For Se as an interstitial, or on a site beside an interstitial Ag atom, at the boundary: its highest hop along [001] moves 5 atoms at once, by 8.5 Å in all, in a cell only 10.5 Å wide, so its barrier may depend on that width.", "r²SCAN": -1.13, "PBEsol": -1.31, "RPBE": -0.87}, {"member": "Ir (fcc)", "r²SCAN": -2.72, "PBEsol": -2.97, "RPBE": -2.63}], "agreement": {"margin": 0.05, "all methods": {"on_each_member's_sign": {"agree": 5, "disagree": 0}, "on_each_pair's_order": {"agree": 10, "disagree": 0}}, "PBEsol against r²SCAN": {"on_each_member's_sign": {"agree": 5, "disagree": 0}, "on_each_pair's_order": {"agree": 10, "disagree": 0}, "mean_difference": -0.098, "mean_absolute_difference_as_percent_of_the_mean_size": 6.5, "mean_absolute_difference_in_changes_between_members_as_percent_of_their_mean_size": 14.0}, "RPBE against r²SCAN": {"on_each_member's_sign": {"agree": 5, "disagree": 0}, "on_each_pair's_order": {"agree": 10, "disagree": 0}, "mean_difference": 0.228, "mean_absolute_difference_as_percent_of_the_mean_size": 9.8, "mean_absolute_difference_in_changes_between_members_as_percent_of_their_mean_size": 8.5}}}]}